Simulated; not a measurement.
{"series": "The cleavage of wurtzite ZnS", "what_changes": "the plane", "about": "These values are gathered from the members' own records, and the series may have further members that aren't given here. A pair of members is compared in the methods that have both. The methods disagree on it if two put it in opposite orders, each by more than any stated margin, and it's otherwise too close to tell if one is within that margin. Signs are counted likewise. A percentage is null where the mean size is within the margin. Agreement between methods doesn't show that they're right.", "quantities": [{"quantity": "the lowest relaxed work of separation, in J/m²", "methods_and_checks": ["The work of separation is the energy to part the crystal at a cut, per unit area, and so is the sum of the two new faces' energies. The rigid one moves the two sides apart with no atom relaxed, and the traction is its slope with the opening. r²SCAN relaxed a member in VASP 6.6.1 (a patched build), and any other functional is a single point on its structures, strained to its own lattice but for HSE06 and r²SCAN+rVV10. On the cases calculated so far, the main method missed its check against published measurements, most of them taken from abstracts or at second hand: Griffith's toughness was off by 31% (0.18 MPa√m) at the median of 37 measured planes of brittle crystals, and too low in 25, and the order was right in 92% of the pairs whose measurements differ by over 30%. The plane of lowest toughness was one that is seen to cleave most readily in 36 of 47 crystals."], "members": [{"member": "(0 0 0 1)", "note": "The narrow slab's relaxation reaches its held middle, whose bonds changed by up to 3.8% and whose forces reach 0.8 eV/Å. So a thicker slab may give a lower work. The narrow slab relaxed without the dipole correction, though its faces' levels differ by 4.5 eV. With it its ions would move a little, and those levels with them. The cut's two faces differ, and charge or a field can pass between them through so thin a slab. The work may then depend on its thickness. The rigid cut has no gap, as is usual for a polar cut, whose work may be much lower with a stepped cut in a larger cell than was searched.", "r2SCAN": 1.533, "PBEsol": 1.46, "r2SCAN+rVV10": 1.794, "HSE06": 1.392}, {"member": "(1 0 -1 0)", "r2SCAN": 1.004, "PBEsol": 0.955, "r2SCAN+rVV10": 1.271, "HSE06": 0.867}], "agreement": {"margin": 0.03, "all methods": {"on_each_member's_sign": {"agree": 2, "disagree": 0}, "on_each_pair's_order": {"agree": 1, "disagree": 0}}, "PBEsol against r2SCAN": {"on_each_member's_sign": {"agree": 2, "disagree": 0}, "on_each_pair's_order": {"agree": 1, "disagree": 0}, "mean_difference": -0.061, "mean_absolute_difference_as_percent_of_the_mean_size": 4.8, "mean_absolute_difference_in_changes_between_members_as_percent_of_their_mean_size": 4.5}, "r2SCAN+rVV10 against r2SCAN": {"on_each_member's_sign": {"agree": 2, "disagree": 0}, "on_each_pair's_order": {"agree": 1, "disagree": 0}, "mean_difference": 0.264, "mean_absolute_difference_as_percent_of_the_mean_size": 20.8, "mean_absolute_difference_in_changes_between_members_as_percent_of_their_mean_size": 1.1}, "HSE06 against r2SCAN": {"on_each_member's_sign": {"agree": 2, "disagree": 0}, "on_each_pair's_order": {"agree": 1, "disagree": 0}, "mean_difference": -0.139, "mean_absolute_difference_as_percent_of_the_mean_size": 11.0, "mean_absolute_difference_in_changes_between_members_as_percent_of_their_mean_size": 0.8}}}, {"quantity": "the rigid work of separation, in J/m²", "methods_and_checks": ["The work of separation is the energy to part the crystal at a cut, per unit area, and so is the sum of the two new faces' energies. The rigid one moves the two sides apart with no atom relaxed, and the traction is its slope with the opening. r²SCAN relaxed a member in VASP 6.6.1 (a patched build), and any other functional is a single point on its structures, strained to its own lattice but for HSE06 and r²SCAN+rVV10. On the cases calculated so far, the main method missed its check against published measurements, most of them taken from abstracts or at second hand: Griffith's toughness was off by 31% (0.18 MPa√m) at the median of 37 measured planes of brittle crystals, and too low in 25, and the order was right in 92% of the pairs whose measurements differ by over 30%. The plane of lowest toughness was one that is seen to cleave most readily in 36 of 47 crystals."], "members": [{"member": "(0 0 0 1)", "note": "The narrow slab's relaxation reaches its held middle, whose bonds changed by up to 3.8% and whose forces reach 0.8 eV/Å. So a thicker slab may give a lower work. The narrow slab relaxed without the dipole correction, though its faces' levels differ by 4.5 eV. With it its ions would move a little, and those levels with them. The cut's two faces differ, and charge or a field can pass between them through so thin a slab. The work may then depend on its thickness. The rigid cut has no gap, as is usual for a polar cut, whose work may be much lower with a stepped cut in a larger cell than was searched.", "r2SCAN": 3.29, "PBEsol": 3.07, "r2SCAN+rVV10": 3.55}, {"member": "(1 0 -1 0)", "r2SCAN": 1.765, "PBEsol": 1.713, "r2SCAN+rVV10": 2.04}], "agreement": {"margin": 0.03, "all methods": {"on_each_member's_sign": {"agree": 2, "disagree": 0}, "on_each_pair's_order": {"agree": 1, "disagree": 0}}, "PBEsol against r2SCAN": {"on_each_member's_sign": {"agree": 2, "disagree": 0}, "on_each_pair's_order": {"agree": 1, "disagree": 0}, "mean_difference": -0.136, "mean_absolute_difference_as_percent_of_the_mean_size": 5.4, "mean_absolute_difference_in_changes_between_members_as_percent_of_their_mean_size": 11.0}, "r2SCAN+rVV10 against r2SCAN": {"on_each_member's_sign": {"agree": 2, "disagree": 0}, "on_each_pair's_order": {"agree": 1, "disagree": 0}, "mean_difference": 0.267, "mean_absolute_difference_as_percent_of_the_mean_size": 10.6, "mean_absolute_difference_in_changes_between_members_as_percent_of_their_mean_size": 1.0}}}, {"quantity": "the peak of the rigid traction, in GPa", "methods_and_checks": ["The work of separation is the energy to part the crystal at a cut, per unit area, and so is the sum of the two new faces' energies. The rigid one moves the two sides apart with no atom relaxed, and the traction is its slope with the opening. r²SCAN relaxed a member in VASP 6.6.1 (a patched build), and any other functional is a single point on its structures, strained to its own lattice but for HSE06 and r²SCAN+rVV10. On the cases calculated so far, the main method missed its check against published measurements, most of them taken from abstracts or at second hand: Griffith's toughness was off by 31% (0.18 MPa√m) at the median of 37 measured planes of brittle crystals, and too low in 25, and the order was right in 92% of the pairs whose measurements differ by over 30%. The plane of lowest toughness was one that is seen to cleave most readily in 36 of 47 crystals."], "members": [{"member": "(0 0 0 1)", "note": "The narrow slab's relaxation reaches its held middle, whose bonds changed by up to 3.8% and whose forces reach 0.8 eV/Å. So a thicker slab may give a lower work. The narrow slab relaxed without the dipole correction, though its faces' levels differ by 4.5 eV. With it its ions would move a little, and those levels with them. The cut's two faces differ, and charge or a field can pass between them through so thin a slab. The work may then depend on its thickness. The rigid cut has no gap, as is usual for a polar cut, whose work may be much lower with a stepped cut in a larger cell than was searched.", "r2SCAN": 17.2, "PBEsol": 16.8, "r2SCAN+rVV10": 18.0}, {"member": "(1 0 -1 0)", "r2SCAN": 12.9, "PBEsol": 13.2, "r2SCAN+rVV10": 13.8}], "agreement": {"margin": 0.3, "all methods": {"on_each_member's_sign": {"agree": 2, "disagree": 0}, "on_each_pair's_order": {"agree": 1, "disagree": 0}}, "PBEsol against r2SCAN": {"on_each_member's_sign": {"agree": 2, "disagree": 0}, "on_each_pair's_order": {"agree": 1, "disagree": 0}, "mean_difference": -0.05, "mean_absolute_difference_as_percent_of_the_mean_size": 2.3, "mean_absolute_difference_in_changes_between_members_as_percent_of_their_mean_size": 16.3}, "r2SCAN+rVV10 against r2SCAN": {"on_each_member's_sign": {"agree": 2, "disagree": 0}, "on_each_pair's_order": {"agree": 1, "disagree": 0}, "mean_difference": 0.85, "mean_absolute_difference_as_percent_of_the_mean_size": 5.6, "mean_absolute_difference_in_changes_between_members_as_percent_of_their_mean_size": 2.3}}}, {"quantity": "Griffith's toughness at its least, in MPa√m", "methods_and_checks": ["The work of separation is the energy to part the crystal at a cut, per unit area, and so is the sum of the two new faces' energies. The rigid one moves the two sides apart with no atom relaxed, and the traction is its slope with the opening. r²SCAN relaxed a member in VASP 6.6.1 (a patched build), and any other functional is a single point on its structures, strained to its own lattice but for HSE06 and r²SCAN+rVV10. On the cases calculated so far, the main method missed its check against published measurements, most of them taken from abstracts or at second hand: Griffith's toughness was off by 31% (0.18 MPa√m) at the median of 37 measured planes of brittle crystals, and too low in 25, and the order was right in 92% of the pairs whose measurements differ by over 30%. The plane of lowest toughness was one that is seen to cleave most readily in 36 of 47 crystals."], "members": [{"member": "(0 0 0 1)", "note": "The narrow slab's relaxation reaches its held middle, whose bonds changed by up to 3.8% and whose forces reach 0.8 eV/Å. So a thicker slab may give a lower work. The narrow slab relaxed without the dipole correction, though its faces' levels differ by 4.5 eV. With it its ions would move a little, and those levels with them. The cut's two faces differ, and charge or a field can pass between them through so thin a slab. The work may then depend on its thickness. The rigid cut has no gap, as is usual for a polar cut, whose work may be much lower with a stepped cut in a larger cell than was searched.", "r2SCAN": 0.411}, {"member": "(1 0 -1 0)", "r2SCAN": 0.314}]}]}